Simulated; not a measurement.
{"series": "Reactions with Al(CH3)3 in the gas: exchange of ligands, by its Al–CH3, at a precursor's Me-amd", "what_changes": "the precursor, which may be a fragment of one or the product of its earlier exchanges, and may never have been made", "about": "These values are gathered from the members' own records, and the series may have further members that aren't given here. A pair of members is compared in the methods that have both. The methods disagree on it if two put it in opposite orders, each by more than any stated margin, and it's otherwise too close to tell if one is within that margin. Signs are counted likewise. A percentage is null where the mean size is within the margin. Agreement between methods doesn't show that they're right.", "quantities": [{"quantity": "the reaction's enthalpy at 298 K, in kJ/mol", "methods_and_checks": ["Single points in def2-TZVPD in PySCF, on ωB97X-D3(BJ) structures (or in a few cases ωB97X-V's) that the learned potential OrbMol-v2 proposed, with harmonic thermal terms. Each is one reaction of free molecules in the gas, which was listed by rule, and the pair may react faster in another way. Against measurements on small molecules, ωB97M-V missed three of our five marks. Its reaction enthalpies are off by 7 kJ/mol on average (8%) in 27 cases with no transition metal, which passed, and by 20 (24%) in 14 with one, which missed. Its 16 rates of abstraction are off threefold on average, which passed. Its 12 other rates are off twentyfold, and their changes between like cases by 106%, which missed. The worst are its only two of transition metals: Ti(NMe2)4 with NH3 is ten million times too slow, for no known reason, and Fe(CO)4 with H2, which changes spin, 20,000 times too fast. Its 20 activation energies are off by 7 kJ/mol (42%), which missed. In that order CCSD(T), which lacks that Ti case, is off by 6%, 16%, elevenfold, eightfold and 21%. Four more cases have no calculated rate. Nearly all the rates are of silanes and germanes, and none is of Mo, W, Ru, Rh or Ir, nor of an exchange between centres, a silylation, an addition to an oxo or a transfer of O."], "members": [{"member": "Co(Me-amd)2 + Al(CH3)3 → Co(Me-amd)(CH3) + Al(Me-amd)(CH3)2 (Me-amd is N,N'-dimethylacetamidinate, C4H9N2) (Co(Me-amd)2 as a quartet) (Co(Me-amd)(CH3) as a quartet)", "note": "Its own record has doubts.", "ωB97M-V": -31.7, "PW6B95-D3(BJ)": -35.2, "PBE0-D3(BJ)": -35.2, "r²SCAN-D4": -34.1}, {"member": "Cu(Me-amd) + Al(CH3)3 → Cu(CH3) + Al(Me-amd)(CH3)2 (Me-amd is N,N'-dimethylacetamidinate, C4H9N2)", "note": "Its own record has doubts.", "ωB97M-V": -121.9, "PW6B95-D3(BJ)": -128.8, "PBE0-D3(BJ)": -128.3, "r²SCAN-D4": -134.7}, {"member": "Ir(Me-amd)(CO)2 + Al(CH3)3 → Ir(CH3)(CO)2 + Al(Me-amd)(CH3)2 (Me-amd is N,N'-dimethylacetamidinate, C4H9N2)", "note": "Its own record has doubts.", "ωB97M-V": 28.0, "PW6B95-D3(BJ)": 25.7, "PBE0-D3(BJ)": 29.1, "r²SCAN-D4": 26.1}, {"member": "Ni(Me-amd)2 + Al(CH3)3 → Ni(Me-amd)(CH3) + Al(Me-amd)(CH3)2 (Me-amd is N,N'-dimethylacetamidinate, C4H9N2) (Ni(Me-amd)(CH3) as a triplet)", "note": "Its own record has doubts.", "ωB97M-V": -32.9, "PW6B95-D3(BJ)": -31.4, "PBE0-D3(BJ)": -37.9, "r²SCAN-D4": -20.4}, {"member": "Rh(Me-amd)(CO)2 + Al(CH3)3 → Rh(CH3)(CO)2 + Al(Me-amd)(CH3)2 (Me-amd is N,N'-dimethylacetamidinate, C4H9N2)", "note": "Its own record has doubts.", "ωB97M-V": -8.2, "PW6B95-D3(BJ)": -11.5, "PBE0-D3(BJ)": -7.6, "r²SCAN-D4": -1.9}, {"member": "Ru(Me-amd)2(CO)2 + Al(CH3)3 → Ru(Me-amd)(CH3)(CO)2 + Al(Me-amd)(CH3)2 (Me-amd is N,N'-dimethylacetamidinate, C4H9N2)", "note": "Its own record has doubts.", "ωB97M-V": -62.1, "PW6B95-D3(BJ)": -68.3, "PBE0-D3(BJ)": -65.9, "r²SCAN-D4": -69.4}, {"member": "Sc(Me-amd)Cp2 + Al(CH3)3 → Sc(CH3)Cp2 + Al(Me-amd)(CH3)2 (Me-amd is N,N'-dimethylacetamidinate, C4H9N2) (Cp is cyclopentadienyl, C5H5)", "note": "Its own record has doubts.", "ωB97M-V": 26.0, "PW6B95-D3(BJ)": 24.2, "PBE0-D3(BJ)": 24.3, "r²SCAN-D4": 25.2}], "agreement": {"margin": 4.0, "all methods": {"on_each_member's_sign": {"agree": 6, "disagree": 0, "too_close_to_tell": 1}, "on_each_pair's_order": {"agree": 19, "disagree": 0, "too_close_to_tell": 2}}, "PW6B95-D3(BJ) against ωB97M-V": {"on_each_member's_sign": {"agree": 7, "disagree": 0}, "on_each_pair's_order": {"agree": 19, "disagree": 0, "too_close_to_tell": 2}, "mean_difference": -3.21, "mean_absolute_difference_as_percent_of_the_mean_size": 8.2, "mean_absolute_difference_in_changes_between_members_as_percent_of_their_mean_size": 5.4}, "PBE0-D3(BJ) against ωB97M-V": {"on_each_member's_sign": {"agree": 7, "disagree": 0}, "on_each_pair's_order": {"agree": 19, "disagree": 0, "too_close_to_tell": 2}, "mean_difference": -2.67, "mean_absolute_difference_as_percent_of_the_mean_size": 7.1, "mean_absolute_difference_in_changes_between_members_as_percent_of_their_mean_size": 5.5}, "r²SCAN-D4 against ωB97M-V": {"on_each_member's_sign": {"agree": 6, "disagree": 0, "too_close_to_tell": 1}, "on_each_pair's_order": {"agree": 19, "disagree": 0, "too_close_to_tell": 2}, "mean_difference": -0.914, "mean_absolute_difference_as_percent_of_the_mean_size": 14.2, "mean_absolute_difference_in_changes_between_members_as_percent_of_their_mean_size": 16.1}}}, {"quantity": "the enthalpy of the fastest path's highest saddle over the free reactants at 298 K, in kJ/mol", "methods_and_checks": ["Single points in def2-TZVPD in PySCF, on ωB97X-D3(BJ) structures (or in a few cases ωB97X-V's) that the learned potential OrbMol-v2 proposed, with harmonic thermal terms. Each is one reaction of free molecules in the gas, which was listed by rule, and the pair may react faster in another way. Against measurements on small molecules, ωB97M-V missed three of our five marks. Its reaction enthalpies are off by 7 kJ/mol on average (8%) in 27 cases with no transition metal, which passed, and by 20 (24%) in 14 with one, which missed. Its 16 rates of abstraction are off threefold on average, which passed. Its 12 other rates are off twentyfold, and their changes between like cases by 106%, which missed. The worst are its only two of transition metals: Ti(NMe2)4 with NH3 is ten million times too slow, for no known reason, and Fe(CO)4 with H2, which changes spin, 20,000 times too fast. Its 20 activation energies are off by 7 kJ/mol (42%), which missed. In that order CCSD(T), which lacks that Ti case, is off by 6%, 16%, elevenfold, eightfold and 21%. Four more cases have no calculated rate. Nearly all the rates are of silanes and germanes, and none is of Mo, W, Ru, Rh or Ir, nor of an exchange between centres, a silylation, an addition to an oxo or a transfer of O."], "members": [{"member": "Co(Me-amd)2 + Al(CH3)3 → Co(Me-amd)(CH3) + Al(Me-amd)(CH3)2 (Me-amd is N,N'-dimethylacetamidinate, C4H9N2) (Co(Me-amd)2 as a quartet) (Co(Me-amd)(CH3) as a quartet)", "note": "Its own record has doubts.", "ωB97M-V": -77.7, "PW6B95-D3(BJ)": -78.6, "PBE0-D3(BJ)": -78.2, "r²SCAN-D4": -84.3}, {"member": "Cu(Me-amd) + Al(CH3)3 → Cu(CH3) + Al(Me-amd)(CH3)2 (Me-amd is N,N'-dimethylacetamidinate, C4H9N2)", "note": "Its own record has doubts.", "ωB97M-V": -202.0, "PW6B95-D3(BJ)": -205.5, "PBE0-D3(BJ)": -211.4, "r²SCAN-D4": -240.2}, {"member": "Ir(Me-amd)(CO)2 + Al(CH3)3 → Ir(CH3)(CO)2 + Al(Me-amd)(CH3)2 (Me-amd is N,N'-dimethylacetamidinate, C4H9N2)", "note": "Its own record has doubts.", "ωB97M-V": -38.5, "PW6B95-D3(BJ)": -31.8, "PBE0-D3(BJ)": -32.4, "r²SCAN-D4": -33.3}, {"member": "Rh(Me-amd)(CO)2 + Al(CH3)3 → Rh(CH3)(CO)2 + Al(Me-amd)(CH3)2 (Me-amd is N,N'-dimethylacetamidinate, C4H9N2)", "note": "Its own record has doubts.", "ωB97M-V": -58.3, "PW6B95-D3(BJ)": -53.1, "PBE0-D3(BJ)": -51.7, "r²SCAN-D4": -53.8}, {"member": "Ru(Me-amd)2(CO)2 + Al(CH3)3 → Ru(Me-amd)(CH3)(CO)2 + Al(Me-amd)(CH3)2 (Me-amd is N,N'-dimethylacetamidinate, C4H9N2)", "note": "Its own record has doubts.", "ωB97M-V": -35.6, "PW6B95-D3(BJ)": -32.8, "PBE0-D3(BJ)": -23.0, "r²SCAN-D4": -28.5}, {"member": "Sc(Me-amd)Cp2 + Al(CH3)3 → Sc(CH3)Cp2 + Al(Me-amd)(CH3)2 (Me-amd is N,N'-dimethylacetamidinate, C4H9N2) (Cp is cyclopentadienyl, C5H5)", "note": "Its own record has doubts.", "ωB97M-V": -0.9, "PW6B95-D3(BJ)": -10.8, "PBE0-D3(BJ)": 7.7, "r²SCAN-D4": 9.3}], "agreement": {"margin": 4.0, "all methods": {"on_each_member's_sign": {"agree": 5, "disagree": 1}, "on_each_pair's_order": {"agree": 14, "disagree": 0, "too_close_to_tell": 1}}, "PW6B95-D3(BJ) against ωB97M-V": {"on_each_member's_sign": {"agree": 5, "disagree": 0, "too_close_to_tell": 1}, "on_each_pair's_order": {"agree": 14, "disagree": 0, "too_close_to_tell": 1}, "mean_difference": 0.0667, "mean_absolute_difference_as_percent_of_the_mean_size": 7.0, "mean_absolute_difference_in_changes_between_members_as_percent_of_their_mean_size": 9.8}, "PBE0-D3(BJ) against ωB97M-V": {"on_each_member's_sign": {"agree": 5, "disagree": 0, "too_close_to_tell": 1}, "on_each_pair's_order": {"agree": 14, "disagree": 0, "too_close_to_tell": 1}, "mean_difference": 4.0, "mean_absolute_difference_as_percent_of_the_mean_size": 10.6, "mean_absolute_difference_in_changes_between_members_as_percent_of_their_mean_size": 12.0}, "r²SCAN-D4 against ωB97M-V": {"on_each_member's_sign": {"agree": 5, "disagree": 0, "too_close_to_tell": 1}, "on_each_pair's_order": {"agree": 14, "disagree": 0, "too_close_to_tell": 1}, "mean_difference": -2.97, "mean_absolute_difference_as_percent_of_the_mean_size": 17.4, "mean_absolute_difference_in_changes_between_members_as_percent_of_their_mean_size": 24.6}}}]}